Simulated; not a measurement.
{"material": "amorphous Si₈₄Ta₁₆ oxynitride with 26% N", "family": "silicate, aluminate and oxynitride glasses", "design": {"Al": 0, "Mg": 0, "Sr": 0, "La": 0, "Y": 0, "Sc": 0, "Ta": 16, "Ti": 0, "nitrogen": 26}, "nominal_atomic_percent": {"Si": 29.57, "Ta": 5.63, "O": 47.95, "N": 16.85}, "method": "One small cell of this glass, which a learned potential quenched from the melt. r²SCAN in the DFT code relaxed the atoms without spin, in a cell whose volume the potential had set, and HSE06 was run on the result. A gap lies between a cell's highest filled and lowest empty levels at Γ, so tail and defect states count. The formation energy is from the elements' crystals and O₂ and N₂ molecules, with no correction. The quench is many orders of magnitude faster than any real melt's, and the glass has no hydrogen or pores, so a deposited film may be denser or lighter. This composition may crystallise, unmix or lose nitrogen when it is really melted.", "check_against_measurements": "None of these values has been checked against measurements.", "atoms_in_the_cell": {"N": 13, "O": 39, "Si": 23, "Ta": 5}, "shows_crystalline_order": false, "formation_energy_ev_per_atom": -2.391, "r2scan_gap_ev": 2.602, "hse06_gap_ev": 3.556, "relaxation": {"converged": true, "steps": 8, "energy_change_ev": -0.215, "largest_force_left_ev_per_angstrom": 0.055}, "structure_from_the_learned_potential": {"cubic_cell_side_angstrom": 10.36, "positions_angstrom": {"N": [[3.824, 1.286, 2.095], [4.667, 4.354, 6.672], [3.927, 0.367, 9.567], [4.882, 1.137, 6.902], [2.707, 5.636, 8.474], [9.322, 9.061, 9.645], [6.28, 7.033, 6.46], [6.747, 9.441, 8.091], [6.354, 2.249, 4.565], [7.16, 7.21, 9.222], [3.212, 7.752, 0.354], [5.576, 9.309, 0.568], [8.949, 7.839, 7.075]], "O": [[3.359, 7.045, 5.435], [7.053, 1.726, 8.109], [9.027, 1.593, 4.119], [9.908, 0.649, 1.032], [0.88, 9.174, 7.676], [3.419, 2.732, 4.341], [6.692, 7.515, 3.038], [9.088, 2.43, 9.502], [0.863, 8.666, 1.317], [3.59, 2.912, 8.629], [2.413, 9.474, 5.532], [8.366, 2.785, 1.654], [8.469, 5.205, 0.592], [7.796, 5.019, 3.07], [2.518, 8.144, 3.21], [8.578, 8.748, 1.697], [8.853, 8.023, 4.304], [7.247, 4.245, 8.699], [0.371, 3.313, 5.236], [0.778, 7.451, 5.251], [5.395, 5.453, 3.974], [0.448, 4.582, 7.6], [7.418, 0.689, 0.37], [5.626, 2.783, 0.326], [0.349, 0.683, 5.793], [0.98, 4.59, 10.24], [1.781, 6.122, 1.838], [7.279, 10.108, 3.471], [4.839, 5.434, 9.321], [9.369, 5.595, 5.601], [7.448, 0.299, 5.924], [10.274, 4.42, 2.328], [2.322, 3.537, 1.999], [8.761, 3.254, 6.892], [1.297, 1.59, 3.46], [0.392, 6.885, 8.944], [2.29, 0.992, 7.451], [5.897, 5.718, 1.346], [4.307, 8.05, 8.619]], "Si": [[6.463, 5.921, 2.843], [8.082, 2.922, 8.304], [9.543, 7.226, 5.556], [3.939, 4.429, 8.233], [2.713, 2.23, 2.915], [8.729, 4.329, 1.941], [1.057, 5.412, 8.831], [1.474, 10.247, 6.622], [8.714, 1.667, 0.548], [1.277, 4.637, 1.487], [10.073, 8.252, 8.338], [7.257, 7.839, 7.542], [3.672, 6.733, 9.36], [2.115, 7.687, 1.693], [7.848, 8.63, 3.186], [9.879, 9.384, 0.844], [6.495, 0.51, 7.206], [9.915, 4.226, 6.292], [7.537, 1.044, 4.469], [0.186, 1.807, 4.626], [2.223, 8.036, 4.808], [3.694, 1.313, 8.178], [4.185, 9.06, 9.966]], "Ta": [[4.86, 2.622, 5.521], [4.941, 6.075, 5.69], [6.835, 5.527, 10.021], [7.257, 9.143, 9.945], [5.094, 1.126, 0.767]]}}, "structure_relaxed_by_dft": {"cubic_cell_side_angstrom": 10.36, "positions_angstrom": {"N": [[3.775, 1.257, 2.087], [4.667, 4.401, 6.649], [3.937, 0.36, 9.559], [4.904, 1.149, 6.907], [2.684, 5.617, 8.504], [9.351, 9.093, 9.646], [6.333, 7.041, 6.41], [6.756, 9.404, 8.085], [6.31, 2.221, 4.575], [7.233, 7.178, 9.2], [3.211, 7.759, 0.357], [5.577, 9.266, 0.533], [8.999, 7.841, 7.076]], "O": [[3.386, 7.073, 5.477], [7.102, 1.669, 8.13], [8.997, 1.654, 4.176], [9.904, 0.655, 1.068], [0.914, 9.177, 7.673], [3.376, 2.654, 4.376], [6.712, 7.543, 3.051], [9.062, 2.443, 9.542], [0.896, 8.705, 1.35], [3.574, 2.92, 8.593], [2.417, 9.5, 5.516], [8.325, 2.741, 1.681], [8.434, 5.132, 0.556], [7.768, 5.017, 3.038], [2.554, 8.129, 3.223], [8.617, 8.725, 1.712], [8.87, 8.029, 4.328], [7.221, 4.224, 8.657], [0.385, 3.328, 5.267], [0.813, 7.455, 5.262], [5.377, 5.5, 3.922], [0.4, 4.614, 7.628], [7.402, 0.653, 0.38], [5.561, 2.735, 0.27], [0.34, 0.689, 5.797], [0.935, 4.6, 10.259], [1.714, 6.149, 1.838], [7.326, 10.133, 3.451], [4.854, 5.454, 9.281], [9.377, 5.598, 5.586], [7.448, 0.266, 5.922], [10.241, 4.394, 2.333], [2.326, 3.577, 2.029], [8.761, 3.246, 6.892], [1.24, 1.625, 3.439], [0.414, 6.916, 8.976], [2.301, 1.01, 7.427], [5.929, 5.787, 1.301], [4.282, 8.028, 8.6]], "Si": [[6.467, 5.962, 2.807], [8.086, 2.897, 8.316], [9.584, 7.228, 5.555], [3.937, 4.436, 8.207], [2.693, 2.227, 2.911], [8.698, 4.295, 1.926], [1.03, 5.427, 8.856], [1.48, 10.256, 6.61], [8.701, 1.637, 0.562], [1.248, 4.647, 1.505], [10.097, 8.281, 8.356], [7.309, 7.808, 7.526], [3.644, 6.731, 9.372], [2.122, 7.698, 1.705], [7.888, 8.636, 3.194], [9.901, 9.39, 0.851], [6.506, 0.499, 7.209], [9.906, 4.237, 6.308], [7.529, 1.041, 4.489], [0.178, 1.828, 4.644], [2.26, 8.048, 4.821], [3.693, 1.313, 8.183], [4.193, 9.054, 9.931]], "Ta": [[4.834, 2.611, 5.544], [4.972, 6.092, 5.658], [6.831, 5.504, 9.972], [7.234, 9.123, 9.947], [5.094, 1.102, 0.798]]}}, "run_times": ["a learned potential's quench at 7 K/ps in LAMMPS, 4 melts to a run, 4 runs (398 to 403 atoms): 3,534 to 4,655 s each on 4 vCPUs (AMD EPYC).", "a learned potential's quench of 6 small cells in LAMMPS (82 atoms): 228 s on 4 vCPUs (AMD EPYC).", "r²SCAN relaxation, 6 runs (77 to 82 atoms): 26 to 93 s each on 16 vCPUs (AMD EPYC, Intel Xeon).", "r²SCAN single point, 6 runs (77 to 82 atoms): 5 to 28 s each on 16 vCPUs (AMD EPYC, Intel Xeon).", "HSE06 single point, 6 runs (77 to 82 atoms): 12 to 44 s each on 16 vCPUs (AMD EPYC, Intel Xeon)."]}